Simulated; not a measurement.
{"film": "amorphous In–Ga–Zn oxide (In:Ga:Zn = 4:2:3)", "defect": "one added F", "series": "Added F atoms in amorphous In–Ga–Zn oxide (In:Ga:Zn = 4:2:3), from site to site", "method": "Plane-wave PAW DFT in our DFT code, at the one k-point (¼, ¼, ¼) and at the film's own fixed lattice. r²SCAN found the structures, with the middle of a smooth cutoff at 330 eV in the searches and then at 540 eV. HSE06, DD-PBE0 and HISS are single points at those structures, at 510 eV. DD-PBE0 has 1/ε∞ = 0.267 of exact exchange, by the film's calculated ε∞, and HISS is a double range-separated hybrid. An even number of electrons was relaxed without spin, and then tested for a lower magnetic state in r²SCAN, but not in the hybrids. \"HSE06, relaxed\" is no single point, but has each structure converged again in HSE06. At each charge DFT relaxed starting structures about the site. Where a first round of those gave a form of the wanted sort, with an even number of electrons, a learned potential proposed more. The lowest form of that sort was taken, which needn't be the lowest in the cell. Where hops were searched, it then settled, step by step, into any lower minimum that it reaches with its charge kept, either over less than 0.2 eV or, if that minimum is no hop away, by a way no higher than its lowest hop. The film wasn't annealed about it. Only the ion F⁻ was searched, between the film's atoms or in the place of an O that it pushes out. The first starts lay within about 3.5 Å of the chosen O, and were followed wherever they relaxed to. A hop moves the defect by over 1.5 Å, or changes which anions are bonded to each other. It keeps its charge all the way, and in r²SCAN has a barrier back of at least 0.15 eV. Ways on which the charge leaves for a band weren't aimed at, and don't count. A move of under 2.5 Å counts only if the ion both loses a metal and gains one. Changing places with an O was hardly searched. A hop may only cross the void that it's in, and leaving that can take several times as much, so the lowest doesn't show how mobile it is. A hop's barrier is r²SCAN's highest saddle over the start, with no zero-point energy or correction for images. Where it has several, those within 0.1 eV of that one were tested too, and some lower ones, as where its prefactor is large. Its rate adds the waiting time over any of them that lengthens the wait by a quarter or more in some method. An untested one may still be the slowest. A rate is along that one way, and counts no time in any minimum but the start. A hop's end may fall further. A single hop may be undone, so these aren't the activation energies of diffusion. Climbing-image nudged elastic bands (NEBs) ran towards the likeliest neighbouring minima. A saddle was sought at each hump, and any that converged was relaxed down both sides, until saddles, or NEBs with no hump, joined the two ends, or a few rounds had run. The lowest hops found are given, with each sort of end in turn. Rates are from harmonic transition-state theory with quantum modes and no thermal expansion, times Skodje and Truhlar's tunnelling factor for a parabolic barrier. A prefactor is one saddle's rate divided by exp(−barrier/kT), so it includes the zero-point energy, which the barrier leaves out. Every method's rate has r²SCAN's prefactor, in which any other mode within 15 cm⁻¹ of zero counts as 15. The modes are the whole cell's, at the lower cutoff. Structures and charges are r²SCAN's. A way that was still unjoined after a few rounds of NEBs was dropped, unless those put it under every joined hop, in which case more were run. In, Ga and Zn count as bonded to O, F or N within 2.65, 2.35 and 2.5 Å, and to Cl within 0.35 more. Two anions are bonded within 2.1 Å, or 2.3 with Cl. A metal's count of O leaves out an added O₂. Its bond to O is broken or made if it passes that length by 0.15 Å on both sides.", "film's_making": "The film is modelled by 6 cubic, periodic and stoichiometric cells of 168 atoms, with no surface and no hydrogen of their own. A learned potential cooled each from a melt, at 10 K/ps from 1,900 to 700 K, at no pressure. 2 more of this film's cells were dropped for beginning to crystallise. r²SCAN relaxed the cells to zero pressure, though a cube keeps a shear stress of about 1 GPa, and aged them: it put a vacancy (neutral, and +2) or a proton at each O, or a hydride beside each metal atom, relaxed, undid that and relaxed again, and kept any form that was over 0.04 eV lower with no O–O or metal–metal bond. A wider search can still find lower ones. A sputtered or ALD film isn't made so, and its structure may differ.", "known_errors": "At 14 sites of seven such defects in two compositions, r²SCAN's search was repeated with about twice the starts and paths. Two, of F and Cl in an O's place, found lower starts and hadn't ended. Of the others' 14 lowest barriers, eight stayed within 0.05 eV, and six fell, by 3 to 23%, so a lower hop is often missed. Converged again in cells four times as large, in r²SCAN at the lower cutoff, 13 barriers moved by 0.06 eV (root mean square; 4% of their mean), and one of them by about 20%. Another, which moves 26 atoms, didn't converge there. At the same structures, 94 r²SCAN barriers, none of them O₂'s, differed in VASP by 0.05 eV (root mean square; 4% of their mean), and the oxide ion's by 9%. Against the RPA at the same structures, 131 barriers of F, Cl, N₂ and the oxide ion differed by 8% in r²SCAN, 4% in HSE06, 5% in DD-PBE0 and 14% in HISS (root mean squares, over their mean of 1.3 eV). These defects' prefactors weren't tested, and nor was the harmonic approximation.", "lab_check": "We know of no measured barrier or rate that is surely this defect's, so these values are unchecked.", "cell": {"atoms": "In32 Ga16 Zn24 O96", "side_Å": 12.93, "film's_density_g/cm³": 6.04}, "site": "cell 2, site 107, an O that was chosen at random, apart from its cell's others", "charges": [{"charge": "−1", "start": {"it_is": "a fluoride ion", "its_anions": [{"atom": "F", "its_metals_(and_how_many_O_each_has)": "In at 2.25 Å (5 O), In at 2.31 Å (5 O), In at 2.47 Å (5 O)", "Bader_charge_e": -0.81}]}, "search": "21 relaxations at neighbouring places, 21 NEBs and 21 saddles, some of which may be the same", "hops": [{"hop": "F moves to another place", "its_move_Å": 4.21, "its_metals": {"kept": "none", "lost": "In3", "gained": "GaZn"}, "saddles_on_the_way": 1, "film's_change": {"furthest_move": "F by 4.21 Å", "move_over_0.5_Å": "1 F and 1 O", "bonds_broken": "1 Ga–O", "bonds_made": "1 In–O"}, "saddle": {"its_unstable_mode_moves_most": "F", "its_anions": [{"atom": "F", "its_metals_(and_how_many_O_each_has)": "Zn at 1.95 Å (4 O), Ga at 2.00 Å (4 O), Ga at 2.27 Å (4 O)", "Bader_charge_e": -0.8}], "atoms_within_3.5_Å_of_the_moving_F_xyz": "F 0.00 0.00 0.00; Zn 1.89 0.50 -0.01; Ga -0.44 -0.47 1.89; Ga -0.49 0.55 -2.15; O -1.95 -0.25 -1.37; O 1.35 0.21 2.04; O 1.35 0.76 -1.92; O -0.83 -2.17 1.24; O -1.91 0.76 1.71; In -1.80 -2.43 -0.61; Ga 1.54 2.08 2.35", "imaginary_wavenumber_cm⁻¹": 110}, "end": {"it_is": "a fluoride ion", "its_anions": [{"atom": "F", "its_metals_(and_how_many_O_each_has)": "Ga at 1.94 Å (4 O), Zn at 2.08 Å (4 O)", "Bader_charge_e": -0.81}]}, "end_over_the_start_eV": {"r²SCAN": 0.31, "HSE06": 0.36, "DD-PBE0": 0.37, "HISS": 0.45, "HSE06, relaxed": 0.37}, "barrier_eV": {"r²SCAN": 1.33, "HSE06": 1.31, "DD-PBE0": 1.32, "HISS": 1.39, "HSE06, relaxed": 1.31}, "barrier's_range_across_methods": {"eV": 0.08, "percent_of_their_mean": 6}, "zero-point_change_eV": -0.01, "rates": {"100 °C": {"prefactor_THz": 12.0, "log10_of_the_rate_per_second": {"r²SCAN": -4.9, "HSE06": -4.6, "DD-PBE0": -4.7, "HISS": -5.7, "HSE06, relaxed": -4.6}, "range_in_decades": 1.1}, "250 °C": {"prefactor_THz": 12.0, "log10_of_the_rate_per_second": {"r²SCAN": 0.2, "HSE06": 0.5, "DD-PBE0": 0.4, "HISS": -0.4, "HSE06, relaxed": 0.5}, "range_in_decades": 0.8}, "400 °C": {"prefactor_THz": 12.0, "log10_of_the_rate_per_second": {"r²SCAN": 3.1, "HSE06": 3.3, "DD-PBE0": 3.2, "HISS": 2.6, "HSE06, relaxed": 3.3}, "range_in_decades": 0.6}}}, {"hop": "F moves to another place", "its_move_Å": 4.31, "its_metals": {"kept": "In", "lost": "In2", "gained": "InZn"}, "saddles_on_the_way": 1, "film's_change": {"furthest_move": "F by 4.31 Å", "move_over_0.5_Å": "1 F, 4 O and 1 In", "bonds_broken": "1 In–O, 1 Ga–O and 1 Zn–O"}, "saddle": {"its_unstable_mode_moves_most": "F", "its_anions": [{"atom": "F", "its_metals_(and_how_many_O_each_has)": "In at 2.06 Å (4 O), Zn at 2.25 Å (4 O)", "Bader_charge_e": -0.81}], "atoms_within_3.5_Å_of_the_moving_F_xyz": "F 0.00 0.00 0.00; In -1.96 -0.65 -0.01; Zn 2.11 -0.46 0.63; O 2.05 1.39 0.13; O -1.69 -0.35 2.11; Zn 1.66 1.33 -1.71; O -1.33 -2.43 -0.84; O -1.93 -0.14 -2.21; O 2.17 -1.97 -0.54; Ga 1.15 2.40 1.35; O 1.32 -0.96 2.55; Ga -0.14 0.05 3.08; In 0.60 -2.80 -1.62; O 0.18 1.79 2.77; O 0.91 0.60 -3.25", "imaginary_wavenumber_cm⁻¹": 32}, "end": {"it_is": "a fluoride ion", "its_anions": [{"atom": "F", "its_metals_(and_how_many_O_each_has)": "Zn at 2.15 Å (4 O), In at 2.23 Å (4 O), In at 2.31 Å (5 O)", "Bader_charge_e": -0.8}]}, "end_over_the_start_eV": {"r²SCAN": 0.73, "HSE06": 0.76, "DD-PBE0": 0.75, "HISS": 0.7}, "barrier_eV": {"r²SCAN": 1.47, "HSE06": 1.46, "DD-PBE0": 1.45, "HISS": 1.43, "HSE06, relaxed": 1.43}, "barrier's_range_across_methods": {"eV": 0.04, "percent_of_their_mean": 2}, "zero-point_change_eV": 0.03, "rates": {"100 °C": {"prefactor_THz": 3.4, "log10_of_the_rate_per_second": {"r²SCAN": -7.3, "HSE06": -7.1, "DD-PBE0": -7.0, "HISS": -6.8, "HSE06, relaxed": -6.8}, "range_in_decades": 0.5}, "250 °C": {"prefactor_THz": 4.3, "log10_of_the_rate_per_second": {"r²SCAN": -1.5, "HSE06": -1.4, "DD-PBE0": -1.3, "HISS": -1.2, "HSE06, relaxed": -1.2}, "range_in_decades": 0.3}, "400 °C": {"prefactor_THz": 4.7, "log10_of_the_rate_per_second": {"r²SCAN": 1.7, "HSE06": 1.8, "DD-PBE0": 1.8, "HISS": 2.0, "HSE06, relaxed": 1.9}, "range_in_decades": 0.3}}, "notes": ["At the end, relaxing in HSE06 led to another structure, with a move of 0.7 Å, so that has no value."]}], "barriers_of_the_other_hops_that_were_found,_in_r²SCAN_at_the_lower_cutoff_eV": [2.2, 2.32, 2.32, 2.51, 2.83]}], "note_on_the_runs": "A run of rough relaxations has up to four, with the time of all and the steps of the longest.", "run_times": ["rough r²SCAN relaxations of a search, in our DFT code, 6 runs (169 atoms): 137 to 1,867 s each on 4 vCPUs (AMD EPYC, Intel Xeon).", "rough r²SCAN bands, with their saddles and descents, in our DFT code, 21 runs (169 atoms): 421 to 5,744 s each on 4 vCPUs (AMD EPYC, Intel Xeon).", "r²SCAN saddle search and single point, in our DFT code, 2 runs (169 atoms): 323 to 347 s each on 8 vCPUs (Intel Xeon).", "single points in HSE06, DD-PBE0, HISS, with the search for lower states, in our DFT code, 3 runs (169 atoms): 42 to 59 s each on one H100.", "HSE06 saddle search and single point, in our DFT code, 2 runs (169 atoms): 31 to 58 s each on one H100.", "r²SCAN relaxation and single point, in our DFT code, 2 runs (169 atoms): 202 to 590 s each on 8 vCPUs (AMD EPYC, Intel Xeon).", "HSE06 relaxation and single point, in our DFT code (169 atoms): 496 s on 16 vCPUs (Intel Xeon).", "the whole cell's rough r²SCAN force constants, by finite differences, in our DFT code, 3 runs (169 atoms): 215 to 223 s each on one H100.", "single points in HSE06, DD-PBE0, HISS, with the search for lower states, in our DFT code (169 atoms): 885 s on 16 vCPUs (Intel Xeon).", "HSE06 relaxation and single point, in our DFT code (169 atoms): 27 s on one H100."]}